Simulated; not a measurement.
{"material": "NbAu2", "structure_type": "space group P6/mmm", "space_group": "P6/mmm (191)", "method": "Plane-wave PAW DFT, on a perfect, fully ordered crystal. r²SCAN, PBEsol and RPBE each relaxed it at 0 K within its space group, and searched its primitive cell for a lower electronic or magnetic state. Each keeps its own lattice. The main method is r²SCAN, whose lattice and moments any further method takes, with no such search. Spin–orbit coupling is left out unless it's named. The values are thermal means at 295 K over the interpolated bands' Fermi surface, of both spins. ρλ is the resistivity times the mean free path if every state has the same path, and at equal specularity and reflection a lower one usually means that walls and grain boundaries cost less. Its mean is that of the mean conductivity. The ballistic conductance is per area of the named plane. Sheets are counted in the double-zone scheme where the space group sticks bands together. These values have no lab check of their own.", "conventional_cell_by_method": {"r²SCAN": {"a_A": 4.6617, "c_A": 2.7433}, "PBEsol": {"a_A": 4.6213, "c_A": 2.7289}, "RPBE": {"a_A": 4.7214, "c_A": 2.7819}}, "primitive_cell_in_r²SCAN": {"vectors_A": [[4.6617, 0.0, 0.0], [-2.3309, 4.0372, 0.0], [0.0, 0.0, 2.7433]], "fractional_sites": [["Nb", 0.0, 0.0, 0.0], ["Au", 0.3333, 0.6667, 0.5], ["Au", 0.6667, 0.3333, 0.5]]}, "doubts": ["Some of these results are doubtful; see the notes after them."], "by_method": {"r²SCAN": {"rho_lambda_1e-16_ohm_m2": {"along a": 30.4, "along c": 9.38, "mean": 17.4}, "ballistic_conductance_1e15_S_m2": {"(0001)": 0.611, "(10-10)": 0.26, "(11-20)": 0.265, "(10-11)": 0.554, "mean over all planes": 0.431}, "area_of_both_spins_per_A2": 17.6, "mean_speed_1e5_m_s": 7.72, "states_per_eV_and_atom": 0.274}, "PBEsol": {"rho_lambda_1e-16_ohm_m2": {"along a": 28.5, "along c": 8.93, "mean": 16.5}, "ballistic_conductance_1e15_S_m2": {"(0001)": 0.641, "(10-10)": 0.275, "(11-20)": 0.281, "(10-11)": 0.583, "mean over all planes": 0.455}, "area_of_both_spins_per_A2": 18.6, "mean_speed_1e5_m_s": 7.47, "states_per_eV_and_atom": 0.29}, "RPBE": {"rho_lambda_1e-16_ohm_m2": {"along a": 31.1, "along c": 9.62, "mean": 17.8}, "ballistic_conductance_1e15_S_m2": {"(0001)": 0.599, "(10-10)": 0.254, "(11-20)": 0.259, "(10-11)": 0.539, "mean over all planes": 0.421}, "area_of_both_spins_per_A2": 17.2, "mean_speed_1e5_m_s": 6.95, "states_per_eV_and_atom": 0.312}, "r²SCAN with spin–orbit coupling": {"rho_lambda_1e-16_ohm_m2": {"along a": 32.2, "along c": 9.22, "mean": 17.6}, "ballistic_conductance_1e15_S_m2": {"(0001)": 0.613, "(10-10)": 0.248, "(11-20)": 0.255, "(10-11)": 0.555, "mean over all planes": 0.426}, "area_of_both_spins_per_A2": 17.4, "mean_speed_1e5_m_s": 7.78, "states_per_eV_and_atom": 0.264}, "LAK": {"rho_lambda_1e-16_ohm_m2": {"along a": 29.8, "along c": 9.54, "mean": 17.5}, "ballistic_conductance_1e15_S_m2": {"(0001)": 0.599, "(10-10)": 0.262, "(11-20)": 0.268, "(10-11)": 0.548, "mean over all planes": 0.43}, "area_of_both_spins_per_A2": 17.5, "mean_speed_1e5_m_s": 7.86, "states_per_eV_and_atom": 0.265}, "TASK": {"rho_lambda_1e-16_ohm_m2": {"along a": 31.7, "along c": 9.53, "mean": 17.9}, "ballistic_conductance_1e15_S_m2": {"(0001)": 0.6, "(10-10)": 0.25, "(11-20)": 0.255, "(10-11)": 0.542, "mean over all planes": 0.42}, "area_of_both_spins_per_A2": 17.1, "mean_speed_1e5_m_s": 8.21, "states_per_eV_and_atom": 0.254}, "HSE06": {"rho_lambda_1e-16_ohm_m2": {"along a": 36.0, "along c": 9.42, "mean": 18.6}, "ballistic_conductance_1e15_S_m2": {"(0001)": 0.6, "(10-10)": 0.225, "(11-20)": 0.23, "(10-11)": 0.533, "mean over all planes": 0.404}, "area_of_both_spins_per_A2": 16.5, "mean_speed_1e5_m_s": 8.99, "states_per_eV_and_atom": 0.224}}, "mean_rho_lambda": {"range_across_methods_as_percent_of_their_mean": 12.0, "over_copper's_in_the_same_functional": {"r²SCAN": 2.65, "PBEsol": 2.53, "RPBE": 2.57, "r²SCAN with spin–orbit coupling": 2.67, "LAK": 2.65, "TASK": 2.72, "HSE06": 2.82}}, "sheets_in_r²SCAN_at_0_K_with_at_least_1_percent_of_the_area": [{"copies": 2, "form": "open", "percent_of_the_area": 48.0, "mean_speed_1e5_m_s": 10.1}, {"copies": 2, "form": "closed, around electrons", "percent_of_the_area": 27.0, "mean_speed_1e5_m_s": 5.15}, {"copies": 1, "form": "closed, around holes", "percent_of_the_area": 13.0, "mean_speed_1e5_m_s": 5.19}, {"copies": 1, "form": "closed, around holes", "percent_of_the_area": 9.8, "mean_speed_1e5_m_s": 6.69}, {"copies": 4, "form": "closed, around holes", "percent_of_the_area": 1.4, "mean_speed_1e5_m_s": 6.92}], "percent_of_the_projected_states_within_0.1_eV_of_the_Fermi_level_in_r²SCAN": {"Nb s": 1, "Nb p": 1, "Nb d": 76, "Au s": 1, "Au p": 6, "Au d": 14}, "notes_on_the_results": {"doubts": ["In PBEsol and r²SCAN with spin–orbit coupling the program warned that its phonons hadn't converged with their meshes.", "Its lattice has imaginary harmonic phonons at 295 K in r²SCAN, of up to 3.9i meV. Whether the real crystal keeps this structure wasn't calculated."]}, "run_times": ["r²SCAN relaxation of the crystal, with a search for lower electronic states, in the DFT code (3 atoms): 43 s on 32 vCPUs (AMD EPYC).", "PBEsol relaxation of the crystal, with a search for lower electronic states, in the DFT code (3 atoms): 76 s on 32 vCPUs (AMD EPYC).", "RPBE relaxation of the crystal, with a search for lower electronic states, in the DFT code (3 atoms): 71 s on 32 vCPUs (Intel Xeon).", "r²SCAN Fermi surface, in the DFT code (3 atoms): 9 s on 16 vCPUs (AMD EPYC).", "PBEsol Fermi surface, in the DFT code (3 atoms): 7 s on 16 vCPUs (AMD EPYC).", "RPBE Fermi surface, in the DFT code (3 atoms): 9 s on 16 vCPUs (Intel Xeon Platinum 8488C).", "r²SCAN with spin–orbit coupling Fermi surface, in the DFT code (3 atoms): 22 s on 16 vCPUs (Intel Xeon).", "LAK Fermi surface, in the DFT code (3 atoms): 11 s on 16 vCPUs (AMD EPYC).", "TASK Fermi surface, in the DFT code (3 atoms): 30 s on 16 vCPUs (Intel Xeon).", "HSE06 Fermi surface, in the DFT code (3 atoms): 26 s on 16 vCPUs (Intel Xeon Platinum 8488C)."]}